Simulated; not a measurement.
{"formula": "TiPt2Al4", "space_group": "R-3m", "property": "magnetic ground state among collinear orders", "method": {"name": "r²SCAN", "program": "dft", "known_error": "On metals with no moment on V to Ni or in an f shell in our tests, it told rightly whether a magnet has a net moment or is an antiferromagnet in 4 of 7, gave moments to 7 of 18 that have no magnetic order, and made weak magnets' moments several times too large. Its competing phases and elements may have used any of our builds. Put on one zero, their energies agreed within 0.13 meV per atom in nine of ten, but about one magnetic run in fifty ended in another state."}, "notes": ["The moments are spins alone, and a site's is that within a sphere whose radius is about 0.4 of its atom's shortest bond.", "The values with spin–orbit coupling rest on a further run, with no atom moved and the spins started along c. All the others leave it out.", "r²SCAN can give a metal moments that are too large, or that the real one lacks, and can choose the wrong order."], "caution": "Some of these results are doubtful; see the notes after them.", "structure": {"cell": {"a": 4.279, "c": 20.883}, "sites": [["Ti", "3a", 0, 0, 0], ["Pt", "6c", 0, 0, 0.2524], ["Al", "6c", 0, 0, 0.1315], ["Al", "6c", 0, 0, 0.3894]], "relaxed_in": "r²SCAN", "starting_structure": "a guess, made by putting other elements into another crystal's structure, and relaxing or resizing it with learned potentials"}, "values": {"magnetic_order": "antiferromagnetic", "kind_of_order_is_decided_in_this_method": false, "net_moment_μB_per_formula_unit": 0.0, "site_moments_μB": {"Ti": [0.83, -0.83]}, "with_spin_orbit": {"sizes_of_spin_moments_μB": {"Ti": 0.84}}, "without_it_on_the_same_k_points": {"sizes_of_spin_moments_μB": {"Ti": 0.83}}, "list_of_orders": [{"order": "parallel spins", "energy_meV_per_magnetic_atom": 0}, {"order": "the ground state's order (spins opposed in 2/3 of the Ti–Ti pairs at 4.27 Å and half at 7.40 Å)", "energy_meV_per_magnetic_atom": 6.4}, {"order": "spins opposed in none of the Ti–Ti pairs at 4.27 Å and 1/4 at 7.40 Å", "energy_meV_per_magnetic_atom": 16.4}, {"order": "spins opposed in 2/3 of the Ti–Ti pairs at 4.27 Å and 2/3 at 7.40 Å", "energy_meV_per_magnetic_atom": 17.8}]}, "ground_state": {"method": "r²SCAN", "program": "dft", "energy_above_hull_meV_per_atom": 1}, "notes_on_the_results": {"notes": ["By their coarse meshes of k-points, the list's energies can be several meV off.", "The magnetic order is undecided, since the lowest states are too close to rank with confidence. One of them has a net moment of 1.0 μB per formula unit, and the values are for another. Spins are opposed in 2/3 of the Ti–Ti pairs at 4.28 Å. The spins form alternating (101) layers, 3.6 Å apart.", "This is the lowest state found from seven collinear starts. The list's distances and energies, per Ti, are from rougher runs with fewer k-points, on the structure relaxed from parallel spins. With the two compared states relaxed and with the full k-points, this state lies 1.1 meV per Ti below parallel spins. The list leaves out further states, from +22 up.", "In its magnetic order, a distortion strains the crystal by up to 0.4% and shifts atoms by up to 0.02 Å, which is averaged out in the structure that is given."]}}